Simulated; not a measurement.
{"series": "Grain boundaries in ZrN (rock salt): symmetric tilt about [001]", "what_changes": "the tilt angle, which is 0° on (100)", "about": "These values are gathered from the members' own records, and the series may have further members that aren't given here. A pair of members is compared in the methods that have both. The methods disagree on it if two put it in opposite orders, each by more than any stated margin, and it's otherwise too close to tell if one is within that margin. Signs are counted likewise. A percentage is null where the mean size is within the margin. Agreement between methods doesn't show that they're right.", "quantities": [{"quantity": "the boundary's energy, in J/m²", "methods_and_checks": ["DFT at 0 K in the DFT code, on the lowest form that a search with potentials found, but for any that was set aside. r²SCAN relaxed it, and PBEsol and RPBE are single points, scaled to their own bulk volumes. The boundary has the crystal's own composition. The parted faces keep the boundary's repeat, with no larger reconstruction, and may keep part of the boundary. A larger repeat or a further search may find a weaker cut. Our energies of conducting compounds' boundaries have no lab check, as we found no usable measurement."], "members": [{"member": "28.1°, Σ17 (410)[001] symmetric tilt boundary", "r²SCAN": 2.246, "PBEsol": 2.407, "RPBE": 1.887}, {"member": "36.9°, Σ5 (310)[001] symmetric tilt boundary", "note": "On average its cut runs about 3 Å to one side of the boundary's plane, so one face may keep most or all of the boundary.", "r²SCAN": 1.948, "PBEsol": 2.136, "RPBE": 1.743}, {"member": "53.1°, Σ5 (210)[001] symmetric tilt boundary", "r²SCAN": 1.931, "PBEsol": 2.121, "RPBE": 1.595}, {"member": "67.4°, Σ13 (320)[001] symmetric tilt boundary", "r²SCAN": 2.019, "PBEsol": 2.162, "RPBE": 1.817}, {"member": "73.7°, Σ25 (430)[001] symmetric tilt boundary", "note": "The grains are distorted even in their middles (an atom's neighbours lie up to 0.16 Å from their places), so the two boundaries interact. ", "r²SCAN": 1.798, "PBEsol": 1.928, "RPBE": 1.607}], "agreement": {"margin": 0.02, "all methods": {"on_each_member's_sign": {"agree": 5, "disagree": 0}, "on_each_pair's_order": {"agree": 8, "disagree": 0, "too_close_to_tell": 2}}, "PBEsol against r²SCAN": {"on_each_member's_sign": {"agree": 5, "disagree": 0}, "on_each_pair's_order": {"agree": 9, "disagree": 0, "too_close_to_tell": 1}, "mean_difference": 0.162, "mean_absolute_difference_as_percent_of_the_mean_size": 8.2, "mean_absolute_difference_in_changes_between_members_as_percent_of_their_mean_size": 16.8}, "RPBE against r²SCAN": {"on_each_member's_sign": {"agree": 5, "disagree": 0}, "on_each_pair's_order": {"agree": 8, "disagree": 0, "too_close_to_tell": 2}, "mean_difference": -0.259, "mean_absolute_difference_as_percent_of_the_mean_size": 13.0, "mean_absolute_difference_in_changes_between_members_as_percent_of_their_mean_size": 47.8}}}, {"quantity": "the work of separation, in J/m²", "methods_and_checks": ["DFT at 0 K in the DFT code, on the lowest form that a search with potentials found, but for any that was set aside. r²SCAN relaxed it, and PBEsol and RPBE are single points, scaled to their own bulk volumes. The boundary has the crystal's own composition. The parted faces keep the boundary's repeat, with no larger reconstruction, and may keep part of the boundary. A larger repeat or a further search may find a weaker cut. Our energies of conducting compounds' boundaries have no lab check, as we found no usable measurement."], "members": [{"member": "28.1°, Σ17 (410)[001] symmetric tilt boundary", "r²SCAN": 1.66, "PBEsol": 1.69, "RPBE": 1.17}, {"member": "36.9°, Σ5 (310)[001] symmetric tilt boundary", "note": "On average its cut runs about 3 Å to one side of the boundary's plane, so one face may keep most or all of the boundary.", "r²SCAN": 2.18, "PBEsol": 2.12, "RPBE": 1.49}, {"member": "53.1°, Σ5 (210)[001] symmetric tilt boundary", "r²SCAN": 2.58, "PBEsol": 2.56, "RPBE": 2.0}, {"member": "67.4°, Σ13 (320)[001] symmetric tilt boundary", "r²SCAN": 2.34, "PBEsol": 2.47, "RPBE": 1.65}, {"member": "73.7°, Σ25 (430)[001] symmetric tilt boundary", "note": "The grains are distorted even in their middles (an atom's neighbours lie up to 0.16 Å from their places), so the two boundaries interact. ", "r²SCAN": 2.64, "PBEsol": 2.73, "RPBE": 1.88}], "agreement": {"margin": 0.04, "all methods": {"on_each_member's_sign": {"agree": 5, "disagree": 0}, "on_each_pair's_order": {"agree": 9, "disagree": 1}}, "PBEsol against r²SCAN": {"on_each_member's_sign": {"agree": 5, "disagree": 0}, "on_each_pair's_order": {"agree": 10, "disagree": 0}, "mean_difference": 0.034, "mean_absolute_difference_as_percent_of_the_mean_size": 2.9, "mean_absolute_difference_in_changes_between_members_as_percent_of_their_mean_size": 20.8}, "RPBE against r²SCAN": {"on_each_member's_sign": {"agree": 5, "disagree": 0}, "on_each_pair's_order": {"agree": 9, "disagree": 1}, "mean_difference": -0.642, "mean_absolute_difference_as_percent_of_the_mean_size": 28.2, "mean_absolute_difference_in_changes_between_members_as_percent_of_their_mean_size": 27.5}}}, {"quantity": "the excess volume, in Å³/Å²", "methods_and_checks": ["DFT at 0 K in the DFT code, on the lowest form that a search with potentials found, but for any that was set aside. r²SCAN relaxed it, and PBEsol and RPBE are single points, scaled to their own bulk volumes. The boundary has the crystal's own composition. The parted faces keep the boundary's repeat, with no larger reconstruction, and may keep part of the boundary. A larger repeat or a further search may find a weaker cut. Our energies of conducting compounds' boundaries have no lab check, as we found no usable measurement."], "members": [{"member": "28.1°, Σ17 (410)[001] symmetric tilt boundary", "r²SCAN": 1.19}, {"member": "36.9°, Σ5 (310)[001] symmetric tilt boundary", "note": "On average its cut runs about 3 Å to one side of the boundary's plane, so one face may keep most or all of the boundary.", "r²SCAN": 0.68}, {"member": "53.1°, Σ5 (210)[001] symmetric tilt boundary", "r²SCAN": 1.07}, {"member": "67.4°, Σ13 (320)[001] symmetric tilt boundary", "r²SCAN": 0.4}, {"member": "73.7°, Σ25 (430)[001] symmetric tilt boundary", "note": "The grains are distorted even in their middles (an atom's neighbours lie up to 0.16 Å from their places), so the two boundaries interact. ", "r²SCAN": 0.36}]}]}